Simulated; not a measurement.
{"property": "nucleation of a metal on a surface: a small cluster, flat against heaped", "metal": "Nb", "atoms": 4, "substrate": "Ti(0001)", "series": ["Nb clusters on Ti(0001), by the number of atoms", "Clusters of 4 atoms on Ti(0001), by the metal", "Clusters of 4 Nb atoms, by the substrate"], "slab": "The slab was cut from the bulk crystal, and its lowest 32 atoms are held. Its cell has 64 atoms.", "method": "Plane-wave PAW DFT, with a dipole correction, a 3×3 k-mesh and 0.15 eV of Gaussian smearing, from which the energies are extrapolated to none. PBEsol (cutoff 420 eV) chose the structures. r²SCAN+rVV10 (450 eV) and RPBE (420 eV) relaxed those again wherever they give a value, with no wider search. Each of these has its own lattice constant, with r²SCAN+rVV10's c/a. In the DFT code each final energy had a search for lower electronic states with collinear spins, which doesn't try every magnetic order. There is no spin–orbit, zero-point or thermal term, and no vibrations were calculated. The free atom is in each method's lowest state, which needn't be the real atom's.", "search": "The learned potentials PET-MAD-S v1.6.0 and PET-OMat-S v1.0.0 (with D3) relaxed 200 random, grown and altered starts, and any that split or came within 4.3 Å of its periodic image was dropped. PBEsol at 420 eV on a 2×2 k-mesh shifted off Γ began to relax 13 of their low structures, and went on with 4, of which 2 had the full settings. A potential also chose some of the relaxations' steps, but every structure here ends on DFT's own forces (at most 0.06 eV/Å, or 0.08 in the other relaxed methods).", "definitions": "A cluster is heaped if an atom sits on top of others, or stands over 1.2 Å above one and clearly further from the slab, so an upright one counts. Any other is called flat, and can be tilted, puckered or even three-dimensional. Either may be a saddle. One under which a bond of the slab has parted counts apart, as reacted. Reactions, alloying and defects weren't searched for. But for their difference, the energies are of the lower of flat and heaped, and a positive binding is a gain.", "known_errors": "This method missed our own marks against measurements. In r²SCAN+rVV10, dimers' binding on metals had a median error of 47% (0.09 eV; always guessing the measured median gives 34%), too strong in 6 of 14, with the right sign in 10 of 11 changes over 0.1 eV. Lone atoms' binding, nearly all on metals, had a median error of 26% (0.53 eV; always guessing the measured median gives 15%), too strong in 21 of 26, with the right sign in 48 of 62 changes over 0.1 eV. Whether the flat cluster of six is the lower gave the observed wetting in 50 of 59 pairs, and wrongly said 'wets' in 9 and 'does not wet' in 0, while guessing that metals alone are wetted gets 50. No nitride, silica or passivated face was among these. A search of twice the effort from another seed, on 25 random pairs of this sort, ended over 0.1 eV lower for 8 of 129 structures and as much higher for 1 (by at most 1.2 eV, or 11% of that one's binding against free atoms). It found 6 forms that the first hadn't, and missed 3. With a denser mesh (and a metal one layer thicker) or a wider sheet, the binding per atom of 12 clusters of four against free atoms moved by at most 0.09 eV (2%). Heaped less flat moved by at most 0.11 eV (10% of its mean size), but for one case whose new search missed the lowest heap, by 2.0 eV.", "doubts": ["Some of these results are doubtful; see the notes after them."], "energies_eV": {"heaped less flat, for the whole cluster (positive if flat is lower)": {"PBEsol": 1.44, "r²SCAN+rVV10": 1.5, "RPBE": 1.38}, "binding per atom, against lone adatoms": {"PBEsol": 0.87, "r²SCAN+rVV10": 0.69, "RPBE": 0.78}, "binding of the last atom, against a lone adatom": {"PBEsol": 1.02, "r²SCAN+rVV10": 1.01, "RPBE": 0.97}, "energy per atom over the bulk metal": {"PBEsol": 0.72, "r²SCAN+rVV10": 0.88, "RPBE": 0.65}, "binding per atom, against free atoms": {"PBEsol": 6.98, "r²SCAN+rVV10": 5.88, "RPBE": 5.74}, "binding against two clusters, of 2 and 2 atoms": {"PBEsol": 1.32, "r²SCAN+rVV10": 1.38, "RPBE": 1.15}}, "agreement_on_the_sign": {"heaped less flat, for the whole cluster (positive if flat is lower)": "all 3 methods agree", "binding per atom, against lone adatoms": "all 3 methods agree"}, "structures_in_PBEsol": {"surface_cell_ang": [[11.6, 0.0], [5.8, 10.05]], "flat": {"shape": "planar", "raised_atoms": 0, "distances_between_neighbours_ang": [2.54, 2.54, 2.59, 2.59, 2.83], "each_atom's_nearest_in_the_slab_ang": ["Ti 2.79, Ti 2.80, Ti 2.80", "Ti 2.44", "Ti 2.74, Ti 2.74, Ti 2.78", "Ti 2.44"], "heights_over_the_clean_slab's_highest_atom_but_H_ang": [2.34, 1.93, 2.32, 1.93], "largest_move_of_a_slab_atom_but_H_ang": 0.35, "atoms'_Hirshfeld_moments_muB": [0.0, 0.0, 0.0, 0.0], "moment_of_the_cell_muB": 12.9, "work_function_eV": 3.67, "binding_within_the_cluster_lifted_off_and_frozen_eV": 13.96, "binding_of_that_frozen_cluster_to_the_slab_eV": 13.97, "distance_to_its_periodic_image_ang": 7.4, "atoms_from_its_middle_ang": ["Nb -1.20 0.69 0.21", "Nb 1.03 1.83 -0.20", "Nb 1.25 -0.72 0.19", "Nb -1.07 -1.81 -0.20"], "nearest_slab_atoms_ang": ["Ti 1.52 2.63 -2.46", "Ti -1.51 -2.63 -2.46", "Ti 1.30 -2.41 -1.97", "Ti 2.74 0.08 -1.97", "Ti 0.01 -0.01 -2.20", "Ti -2.73 -0.06 -2.01", "Ti -1.31 2.40 -2.01"]}, "heaped": {"shape": "three-dimensional", "raised_atoms": 1, "distances_between_neighbours_ang": [2.43, 2.43, 2.43, 3.11, 3.11, 3.11], "each_atom's_nearest_in_the_slab_ang": ["Ti 2.46, Ti 2.74", "Ti 2.46, Ti 2.74", "Ti 2.46, Ti 2.74", "Ti 3.71"], "heights_over_the_clean_slab's_highest_atom_but_H_ang": [1.94, 1.94, 1.94, 3.58], "largest_move_of_a_slab_atom_but_H_ang": 0.25, "atoms'_Hirshfeld_moments_muB": [0.0, 0.0, 0.0, 0.0], "moment_of_the_cell_muB": 12.6, "work_function_eV": 3.83, "binding_within_the_cluster_lifted_off_and_frozen_eV": 13.18, "binding_of_that_frozen_cluster_to_the_slab_eV": 13.31, "distance_to_its_periodic_image_ang": 9.0, "atoms_from_its_middle_ang": ["Nb -0.93 -1.54 -0.41", "Nb -0.87 1.58 -0.41", "Nb 1.80 -0.04 -0.41", "Nb 0.00 0.00 1.23"], "nearest_slab_atoms_ang": ["Ti -1.49 2.57 -2.57", "Ti 2.97 0.00 -2.57", "Ti -1.49 -2.58 -2.57", "Ti 0.00 0.00 -2.48", "Ti 1.39 2.35 -2.17", "Ti -2.74 0.03 -2.17", "Ti 1.34 -2.38 -2.17"]}}, "lone_adatom": {"binding_against_the_free_atom_eV": {"PBEsol": 6.11, "r²SCAN+rVV10": 5.19, "RPBE": 4.96}, "in_PBEsol": {"each_atom's_nearest_in_the_slab_ang": ["Ti 2.27"], "heights_over_the_clean_slab's_highest_atom_but_H_ang": [1.71], "largest_move_of_a_slab_atom_but_H_ang": 0.43, "atoms'_Hirshfeld_moments_muB": [0.7], "moment_of_the_cell_muB": 15.3, "work_function_eV": 4.2}}, "free_atom's_unpaired_electrons": {"PBEsol": 5.0, "r²SCAN+rVV10": 5.0, "RPBE": 5.0}, "bulk_metal_cohesive_energy_eV": {"PBEsol": 7.7, "r²SCAN+rVV10": 6.76, "RPBE": 6.39}, "clean_slab_in_PBEsol": {"work_function_eV": 4.47}, "other_runs": "Those of the lone adatom, the clean slab and the other references are in this pair's record of two atoms, and each smaller cluster's in its own.", "notes_on_the_results": {"doubts": ["The program questioned the state or energy of the lone adatom in PBEsol (unconfirmed_state), the flat cluster of 3 in PBEsol (unconfirmed_state), the flat cluster in PBEsol (unconfirmed_state), the heaped cluster in PBEsol (unconfirmed_state), the clean slab in PBEsol (unconfirmed_state) and the free atom in PBEsol (fractionally_occupied_shell).", "The clean slab is magnetic in PBEsol, r²SCAN+rVV10 and RPBE, which may be an artefact, and the energies there include whatever of that magnetism the metal quenches."]}, "run_times": ["search for a cluster's structures on the learned potential PET-MAD-S v1.6.0 (68 atoms): 254 s on 8 vCPUs (Intel Xeon).", "search for a cluster's structures on the learned potential PET-OMat-S v1.0.0 (68 atoms): 195 s on 8 vCPUs (Intel Xeon).", "PBEsol points of a first look at a cluster (first steps chosen on PET-MAD-S v1.6.0, corrected to them), in the DFT code, 6 runs (68 atoms): 20 to 25 s each on one H100.", "PBEsol points of a first look at a cluster (first steps chosen on PET-OMat-S v1.0.0, corrected to them), in the DFT code, 7 runs (68 atoms): 18 to 26 s each on one H100.", "PBEsol points that relax a cluster (first steps chosen on PET-OMat-S v1.0.0, corrected to them), in the DFT code (68 atoms): 28 s on one H100.", "PBEsol points that relax a cluster (first steps chosen on PET-MAD-S v1.6.0, corrected to them), in the DFT code (68 atoms): 28 s on one H100.", "PBEsol points that relax a cluster, with the search for lower states (first steps chosen on PET-OMat-S v1.0.0, corrected to them), in the DFT code, 2 runs (68 atoms): 70 to 79 s each on one H100.", "r²SCAN+rVV10 points that relax a cluster, with the search for lower states (first steps chosen on PET-OMat-S v1.0.0, corrected to them), in the DFT code, 2 runs (68 atoms): 55 to 58 s each on one H100.", "RPBE points that relax a cluster, with the search for lower states (first steps chosen on PET-OMat-S v1.0.0, corrected to them), in the DFT code, 2 runs (68 atoms): 31 to 37 s each on one H100.", "PBEsol single points of a cluster lifted off its slab, with the search for lower states, in the DFT code, 2 runs (4 atoms): 9 to 12 s each on one H100."]}